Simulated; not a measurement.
{"formula": "YPd5Sn2", "space_group": "Immm", "property": "orbital make-up of the electronic states", "method": {"name": "r²SCAN, with Löwdin's projections of the states", "program": "our DFT code", "known_error": "In our tests on 61 crystals, our DFT code and VASP agreed within 0.05 eV on a centre and 1 point on a share nine times in ten, but another choice of orbitals often changes a share by 10 to 60% of itself, and typically moves a centre by 0.1 eV, or by 0.3 for an early metal's d and 0.7 for a metal's p."}, "notes": ["Our DFT code projects the states on free atoms' orbitals, made orthogonal by Löwdin's method, and our own script averages over energy, so counts and shares are approximate.", "A shell's centre is the mean energy of the middle 80% of its filled states, over all its element's atoms, and its marks are the means around their 10% and 90% points. Its count includes its share of the bonds, so a formally empty shell has one too.", "Energies are from the Fermi level, and states are counted down to −12 eV, or −17 for Y 4d, Sn 5s and Sn 5p. A shell may have gaps between its marks, so its centre is a mean and needn't be a level. Weight in a distant band can pull a mark far out, and the centre too.", "Densities of states are of both spins, and are converged to about 5%, except beside narrow peaks and in dips. Those at the Fermi level are averaged over about 0.1 eV, so beside a steep edge they take in its tail.", "The rest of the states lies in shells that aren't named, such as most elements' outer s, or in no orbital, as between the atoms. Most metals' empty p shells aren't projected on, so their neighbours' counts and shares take in part of that weight.", "The d shell of Y is wide enough to take in part of the neighbours' states, so its weight in the filled states and at the Fermi level can be too high.", "These states are calculated without spin–orbit coupling, which would split Sn 5p."], "caution": "The crystal's structure or ground state is in some doubt; see the notes after the results.", "structure": {"cell": {"a": 4.203, "b": 5.697, "c": 12.644}, "sites": [["Y", "2a", 0, 0, 0], ["Pd", "2d", 0.5, 0, 0.5], ["Pd", "8l", 0, 0.2412, 0.3859], ["Sn", "4j", 0.5, 0, 0.2867]], "relaxed_in": "r²SCAN", "starting_structure": "a guess, made by putting other elements into a known structure and scaling its cell"}, "values": {"filled_shells": {"Y 4d": {"electrons_per_atom": 1.9, "centre_eV": -3.06, "lower_mark_eV": -5.2, "upper_mark_eV": -0.7}, "Pd 4d": {"electrons_per_atom": 9.3, "centre_eV": -3.25, "lower_mark_eV": -4.8, "upper_mark_eV": -1.8}, "Sn 5s": {"electrons_per_atom": 1.4, "centre_eV": -7.69, "lower_mark_eV": -9.4, "upper_mark_eV": -2.1}, "Sn 5p": {"electrons_per_atom": 2.5, "centre_eV": -3.43, "lower_mark_eV": -5.8, "upper_mark_eV": -0.5}}, "states_at_the_fermi_level_per_eV_per_atom": 0.4, "mean_states_per_eV_per_atom_in_ranges_from_the_fermi_level": {"−1.5 to 0 eV": 0.42, "−0.3 to 0 eV": 0.38, "0 to 0.3 eV": 0.44, "0 to 1.5 eV": 0.37}, "shares_at_the_fermi_level_percent": {"Pd 4d": 36, "Sn 5p": 36, "Y 4d": 9, "Sn 5s": 4, "the rest": 15}, "states_at_the_fermi_level_per_eV_per_atom_of_its_element": {"Y 4d": 0.29, "Pd 4d": 0.23, "Sn 5s": 0.058, "Sn 5p": 0.57}}, "ground_state": {"method": "r²SCAN", "program": "our DFT code", "energy_above_hull_meV_per_atom": 54, "magnetic_order": "none"}, "notes_on_the_results": {"notes": ["Within 1.5 eV of the Fermi level the density of states, per eV and atom and averaged over about 0.1 eV, is highest (0.82) at the lower end of that range. Within 1.5 eV of the Fermi level it is lowest (0.28) at the upper end of that range.", "The remaining notes are on the crystal's structure and ground state.", "The crystal's relaxation moved far from the starting structure."]}, "run_times": {"this_property": ["Our DFT code, r²SCAN single point with density of states (8 atoms, 9×9×9 k-mesh, 17×17×17 k-mesh for the density of states): 55 s on 16 vCPUs (AMD EPYC)."]}}